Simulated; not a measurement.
{"formula": "Sr2GaSn", "space_group": "Amm2", "property": "orbital make-up of the electronic states", "method": {"name": "r²SCAN, with Löwdin's projections of the states", "program": "our DFT code", "known_error": "In our tests on 61 crystals, our DFT code and VASP agreed within 0.05 eV on a centre and 1 point on a share nine times in ten, but another choice of orbitals often changes a share by 10 to 60% of itself, and typically moves a centre by 0.1 eV, or by 0.3 for an early metal's d and 0.7 for a metal's p."}, "notes": ["Our DFT code projects the states on free atoms' orbitals, made orthogonal by Löwdin's method, and our own script averages over energy, so counts and shares are approximate.", "A shell's centre is the mean energy of the middle 80% of its filled states, over all its element's atoms, and its marks are the means around their 10% and 90% points. Its count includes its share of the bonds, so a formally empty shell has one too.", "Energies are from the Fermi level, and states are counted down to −17 eV. A shell may have gaps between its marks, so its centre is a mean and needn't be a level. Weight in a distant band can pull a mark far out, and the centre too.", "Densities of states are of both spins, and are converged to about 5%, except beside narrow peaks and in dips. Those at the Fermi level are averaged over about 0.1 eV, so beside a steep edge they take in its tail.", "The rest of the states lies in shells that aren't named, such as most elements' outer s, or in no orbital, as between the atoms. Most metals' empty p shells aren't projected on, so their neighbours' counts and shares take in part of that weight.", "The empty d shell of Sr is projected on for the shares, and not for the counts.", "The d shell of Sr is wide enough to take in part of the neighbours' states, so its weight at the Fermi level can be too high.", "These states are calculated without spin–orbit coupling, which would split Sn 5p."], "structure": {"cell": {"a": 4.499, "b": 4.862, "c": 12.084}, "sites": [["Sr", "2a", 0, 0, 0], ["Sr", "2b", 0.5, 0, 0.2792], ["Ga", "2a", 0, 0, 0.712], ["Sn", "2b", 0.5, 0, 0.572]], "relaxed_in": "r²SCAN", "starting_structure": "a guess, made by putting other elements into another crystal's structure, and relaxing or resizing it with learned potentials"}, "values": {"filled_shells": {"Ga 4s": {"electrons_per_atom": 1.5, "centre_eV": -5.69, "lower_mark_eV": -8.1, "upper_mark_eV": -2.7}, "Ga 4p": {"electrons_per_atom": 2.8, "centre_eV": -1.41, "lower_mark_eV": -5.0, "upper_mark_eV": -0.3}, "Sn 5s": {"electrons_per_atom": 1.5, "centre_eV": -6.96, "lower_mark_eV": -8.3, "upper_mark_eV": -4.0}, "Sn 5p": {"electrons_per_atom": 3.6, "centre_eV": -1.58, "lower_mark_eV": -4.4, "upper_mark_eV": -0.5}}, "states_at_the_fermi_level_per_eV_per_atom": 0.33, "mean_states_per_eV_per_atom_in_ranges_from_the_fermi_level": {"−1.5 to 0 eV": 0.71, "−0.3 to 0 eV": 0.42, "0 to 0.3 eV": 0.29, "0 to 1.5 eV": 0.47}, "shares_at_the_fermi_level_percent": {"Sr 4d": 45, "Ga 4p": 37, "Sn 5p": 13, "Ga 4s": 1, "the rest": 4}, "states_at_the_fermi_level_per_eV_per_atom_of_its_element": {"Sr 4d": 0.3, "Ga 4s": 0.01, "Ga 4p": 0.49, "Sn 5s": 0.002, "Sn 5p": 0.17}}, "ground_state": {"method": "r²SCAN", "program": "our DFT code", "energy_above_hull_meV_per_atom": 32, "magnetic_order": "none"}, "notes_on_the_results": {"notes": ["Within 1.5 eV of the Fermi level the density of states, per eV and atom and averaged over about 0.1 eV, is highest (1.14) at −0.70 eV. It stays above half of that from −1.33 to −0.28 eV. Within 1.5 eV of the Fermi level it is lowest (0.27) at +0.35 eV."]}, "run_times": {"this_property": ["Our DFT code, r²SCAN single point with density of states, 2 runs (4 atoms, 8×8×8 k-mesh, 15×15×15 k-mesh for the density of states): 27 to 30 s each on 16 vCPUs (AMD EPYC).", "Of these, the runs added for the analysis of the shells (methods run: r²SCAN) used 7.2 vCPU-minutes.", "Of these, the runs added for the analysis of the Fermi level (methods run: r²SCAN) used 8.0 vCPU-minutes.", "A calculation may also rest on runs that weren't added for it."]}}